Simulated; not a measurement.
{"formula": "Ba4AgGaS6", "space_group": "P2_1/c", "property": "band gap", "method": {"name": "HSE06, without phonons or spin–orbit coupling, but for the values that name the coupling", "program": "dft", "known_error": "In our tests on 80 compounds of Cu or Ag, HSE06 missed the measured gap by 0.35 eV on average, and was usually too narrow."}, "values": {"band_gap_eV": 2.88, "gap_type": "direct", "valence_top_at": "Γ", "conduction_bottom_at": "Γ", "least_direct_gap_eV": 2.88, "band_gap_with_spin_orbit_eV": 2.88}, "structure": {"cell": {"a": 8.636, "b": 8.776, "c": 17.66, "beta": 104.19}, "sites": [["Ag", "4e", 0.0594, 0.1281, 0.3657], ["Ba", "4e", 0.098, 0.7486, 0.4593], ["Ba", "4e", 0.2192, 0.5804, 0.7125], ["Ba", "4e", 0.2573, 0.0798, 0.7871], ["Ba", "4e", 0.3946, 0.2389, 0.0428], ["Ga", "4e", 0.4446, 0.6271, 0.1349], ["S", "4e", 0.0154, 0.691, 0.2812], ["S", "4e", 0.0962, 0.1125, 0.9328], ["S", "4e", 0.2004, 0.5019, 0.1012], ["S", "4e", 0.3477, 0.0011, 0.3983], ["S", "4e", 0.4129, 0.6374, 0.5758], ["S", "4e", 0.4916, 0.1768, 0.2335]], "relaxed_in": "r²SCAN+rVV10", "starting_structure": "a guess, made by putting other elements into another crystal's structure, and relaxing or resizing it with learned potentials"}, "ground_state": {"method": "r²SCAN+rVV10", "program": "dft", "energy_above_hull_meV_per_atom": 0, "band_gap_eV": 2.25, "magnetic_order": "none"}, "notes_on_the_results": {"notes": ["Spin–orbit coupling doesn't change the gap in r²SCAN on this structure, and so is taken not to change HSE06's."]}, "run_times": {"this_property": ["HSE06 single point with band energies (48 atoms, 4 k-points, bands at 6 k-points): 68 s on 32 vCPUs (AMD EPYC).", "r²SCAN single point, 2 runs (48 atoms): 14 s (12 k-points) and 28 s (36 k-points) on 16 vCPUs (AMD EPYC).", "r²SCAN single point with band energies, 2 runs (48 atoms, 12 k-points): 22 s (bands at 11 k-points) and 44 s (bands at 36 k-points) on 16 vCPUs (AMD EPYC).", "r²SCAN+SOC single point with band energies (48 atoms, 12 k-points, with a search for the band edges over many further k-points): 2.0 min on 16 vCPUs (AMD EPYC).", "Together these used 98 vCPU-minutes.", "Of these, the runs added for a study of the band edges with spin–orbit coupling (methods run: r²SCAN, r²SCAN+SOC) used 61 vCPU-minutes.", "A calculation may also rest on runs that weren't added for it."]}}